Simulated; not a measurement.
{"formula": "GdSeAt", "space_group": "Pmmn", "property": "magnetic ground state among collinear orders", "method": {"name": "r²SCAN+rVV10", "program": "dft", "known_error": "On compounds whose moments are Gd's in our tests, it told rightly whether a magnet has a net moment or is an antiferromagnet in 74 of 88, and gave a net moment to 14 of the 68 antiferromagnets."}, "notes": ["The moments are spins alone, and a site's is that within a sphere whose radius is about 0.4 of its atom's shortest bond.", "The values with spin–orbit coupling rest on a further run, with no atom moved and the spins started along c. All the others leave it out.", "Nearly all the compounds of At from which the hull is built are copies of like elements' compounds, so a missing competing phase is likelier than usual.", "Spin–orbit coupling, left out unless a result names it, is strong in At. In our r²SCAN tests it raised four astatides' formation energies by 0.2 eV per At atom, lowered KAtF₄'s by as much, and narrowed the astatides' gaps by up to 0.9 eV.", "The gap in r²SCAN+rVV10 is typically 20 to 30% too narrow, by our tests.", "With spin–orbit coupling a gap in r²SCAN+rVV10 is usually too narrow, so it needn't be nearer the real one than the gap without."], "caution": "Some of these results are doubtful; see the notes after them.", "structure": {"origin_choice": 2, "cell": {"a": 4.317, "b": 5.673, "c": 9.204}, "sites": [["Gd", "2a", 0.25, 0.25, 0.1235], ["Se", "2b", 0.25, 0.75, 0.0845], ["At", "2b", 0.25, 0.75, 0.6271]], "relaxed_in": "r²SCAN+rVV10", "starting_structure": "a guess, made by putting other elements into another crystal's structure, with its cell estimated from like compounds, by learned potentials and a fit to DFT's volumes"}, "values": {"magnetic_order": "antiferromagnetic", "kind_of_order_is_decided_in_this_method": true, "net_moment_μB_per_formula_unit": 0.0, "site_moments_μB": {"Gd": [6.99, -6.99]}, "with_spin_orbit": {"sizes_of_spin_moments_μB": {"Gd": 6.96}}, "without_it_on_the_same_k_points": {"sizes_of_spin_moments_μB": {"Gd": 6.99}}, "list_of_orders": [{"order": "the ground state's order (spins opposed in half of the Gd–Gd pairs at 4.23 Å, all at 4.32 Å, all at 5.67 Å and half at 7.79 Å)", "energy_meV_per_magnetic_atom": -3.4}, {"order": "spins opposed in half of the Gd–Gd pairs at 4.23 Å, none at 4.32 Å, all at 5.67 Å and half at 7.79 Å", "energy_meV_per_magnetic_atom": -3.0}, {"order": "spins opposed in all of the Gd–Gd pairs at 4.23 Å, none at 4.32 Å, none at 5.67 Å and all at 7.79 Å", "energy_meV_per_magnetic_atom": -2.0}, {"order": "spins opposed in all of the Gd–Gd pairs at 4.23 Å, none at 4.32 Å, none at 5.67 Å and none at 7.79 Å", "energy_meV_per_magnetic_atom": -2.0}, {"order": "parallel spins", "energy_meV_per_magnetic_atom": 0}]}, "ground_state": {"method": "r²SCAN+rVV10", "program": "dft", "energy_above_hull_meV_per_atom": 7}, "notes_on_the_results": {"notes": ["By their coarse meshes of k-points, the list's energies can be several meV off.", "Spins are opposed in half of the Gd–Gd pairs at 4.23 Å and in all at 4.32 Å. The spins form alternating (110) layers, 3.4 Å apart. The pairs that Se bridges at over 140° are Gd–Se–Gd at 5.67 Å (166°), all opposed.", "This is the lowest state found from seven collinear starts. The list's distances and energies, per Gd, are from rougher runs with fewer k-points, on the structure relaxed from parallel spins. With the full k-points, and relaxed only where that promised a gain, this state lies 3.4 meV per Gd below parallel spins. Relaxing this order promised next to no gain, so its structure is the one to which the parallel start relaxed. The list leaves out further states, from −1.6 up."]}}